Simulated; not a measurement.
{"formula": "ZnIn3AsTe4", "space_group": "P1", "property": "surface energy and band edges", "of": {"face": "(1 0 1)", "terminations": ["Te, with Zn at 0.28 Å beneath it as cut", "Te, with In at 0.82 Å and As at 0.93 Å beneath it as cut"]}, "method": {"name": "r²SCAN+rVV10 on a slab", "program": "dft"}, "notes": ["The cut breaks 3.6 In–Te (2.81 to 2.83 Å) and 1.8 Zn–As (2.46 Å) bonds per nm², for the two new faces together.", "The slab's two sides differ, so its energy and stress are their means, and any pair of numbers is in the order of the terminations.", "The slab is bare and stoichiometric. A learned potential (PET-OMat) chose its cut.", "The values leave out spin–orbit coupling.", "The remaining notes are on the crystal's structure and ground state.", "Without spin–orbit coupling, a narrow gap in r²SCAN+rVV10 of a compound of Sb, Te, Hg or Tl can be too wide as well as too narrow.", "With spin–orbit coupling a gap in r²SCAN+rVV10 is usually too narrow, so it needn't be nearer the real one than the gap without."], "caution": "Some of these results are doubtful; see the notes after them.", "structure": {"cell": {"a": 6.144, "b": 7.514, "c": 7.537, "alpha": 80.52, "beta": 65.92, "gamma": 65.89}, "sites": [["Zn", "1a", 0, 0, 0], ["In", "1a", 0.2187, 0.3897, 0.1859], ["In", "1a", 0.6089, 0.192, 0.6133], ["In", "1a", 0.7928, 0.5871, 0.8097], ["As", "1a", 0.6764, 0.2766, 0.9063], ["Te", "1a", 0.085, 0.062, 0.2972], ["Te", "1a", 0.2682, 0.5254, 0.493], ["Te", "1a", 0.4283, 0.8893, 0.685], ["Te", "1a", 0.8185, 0.7157, 0.127]], "relaxed_in": "r²SCAN+rVV10", "starting_structure": "a guess, made by putting other elements into another crystal's structure, and relaxing or resizing it with learned potentials", "slab": {"atoms": 36, "thickness_A": 20.8, "surface_cell": {"a": 7.51, "b": 7.53, "gamma": 99.7}}}, "values": {"mean_surface_energy_J_per_m2": null, "ionisation_energy_eV": null, "electron_affinity_eV": null}, "ground_state": {"method": "r²SCAN+rVV10", "program": "dft", "energy_above_hull_meV_per_atom": 1, "magnetic_order": "none"}, "notes_on_the_results": {"notes": ["As cut, the slab has an electric field inside, from a polar cut or from charge that passes between its sides, and it wasn't relaxed. Another termination of this face needn't have one. Such a field tilts a slab's levels, and makes its energy depend on its thickness. So its figures are unreliable, and none is given as a value."], "on_the_method": {"known_error": "None applies, since it gives no value."}}, "run_times": {"this_property": ["The learned potential PET-OMat, first guess at the structure, which DFT may not use (9 atoms): 15 s on 4 vCPUs (AMD EPYC).", "The learned potential PET-OMat, screening and relaxations of candidate slabs, 6 runs (at most 128 atoms): from 43 s (1 face) to 4.3 min (18 faces) on 16 vCPUs, summing to 13 min.", "r²SCAN+rVV10 single point, 34 runs: from 17 s (18 atoms, 32 k-points) to 6.3 min (72 atoms, 32 k-points, cell with vacuum) on 16 vCPUs, summing to 55 min.", "r²SCAN+rVV10 single point, 6 runs (9 atoms): from 17 s (42 k-points) to 30 s (72 k-points) on 4 vCPUs (AMD EPYC), summing to 2.1 min.", "r²SCAN+rVV10 relaxation in a fixed cell, 4 runs (3 k-points, cell with vacuum): from 51 s (45 atoms, 6 steps) to 3.5 min (72 atoms, 5 steps) on 16 vCPUs (AMD EPYC), summing to 6.9 min.", "r²SCAN+rVV10 single point with band energies, 3 runs: from 10 s (9 atoms, 80 k-points, bands at 1 k-point) to 4.4 min (72 atoms, 6 k-points, bands at 17 k-points, cell with vacuum) on 16 vCPUs (AMD EPYC), summing to 6.7 min.", "r²SCAN+rVV10 single point with band energies (9 atoms, 36 k-points, bands at 1 k-point): 21 s on 4 vCPUs (AMD EPYC).", "HSE06 single point with band energies (9 atoms, 80 k-points, bands at 3 k-points): 30 s on 32 vCPUs (AMD EPYC).", "HSE06 single point, 2 runs (45 atoms, 2 k-points, cell with vacuum): 92 s to 3.0 min each on 16 vCPUs (AMD EPYC).", "Together these used 23 vCPU-hours.", "These runs were for 11 cuts of its faces together."]}}